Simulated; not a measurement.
{"property": "structure and energy of a dislocation's core", "host": "GaN", "host_structure": "wurtzite", "dislocation": "threading screw (c-type) dislocation", "burgers_vector": "[0001], 5.18 Å long", "line": "[0001]", "form": "another bonding, which relaxed from the start 'single 6 ring' (rings as seen along the line)", "series": "The threading screw (c-type) dislocation by host and by form, and the dislocations of GaN.", "cell": "A periodic cell of 336 atoms, 5.2 Å long along the line, has two straight dislocations of opposite sign. Each lies 19 Å from the nearest other, and the cell was strained to cancel its mean stress, except along the line.", "method": "Plane-wave PAW DFT, at 0 K, with no vibrations or spin–orbit coupling. Every run has a cutoff of 330 eV (the middle of its fade, and below the program's default for many elements) and Gaussian smearing of 0.01 eV. r²SCAN relaxed the structures, at its own lattice. The values in HSE06 and a dielectric-dependent r²SCAN hybrid (18.4% exact exchange, which is 1/ε∞ in r²SCAN) are single points on those. Each supercell's energy follows the DFT code's search for lower electronic states, magnetic ones included. Forces are under 0.005 eV/Å on a 1×1×2 k-mesh that is shifted by a quarter step. The final energies and bands are on Γ-centred meshes, of 1×1×8 in r²SCAN, and 1×1×4 in HSE06 and the dielectric-dependent r²SCAN hybrid.", "search": "Classical potentials, fitted to other crystals of this sort or to this one, relaxed 2378 starts from elasticity, some after heating. DFT relaxed 4 of their low or well-known forms. The learned potential PET-MAD then relaxed 480 random leaps from the lowest, and DFT relaxed 4 of its other forms. Only neutral, stoichiometric cells of this period were tried.", "definition": "Energies are for each Å of one dislocation, as the mean of the two. The excess is over the same atoms in the perfect crystal, and depends on this cell. The core's energy is that less the array's anisotropic elastic energy, such that a lone dipole of width d along x has 2 E_core + 2 K ln(d/b). So it depends on the choice of b as the core's radius. The excess volume is the cell's over the crystal's for the same atoms, at the crystal's length along the line. It includes the change that would cancel the relaxation's leftover stress, by linear elasticity. Forms are compared by the core's energy, with r²SCAN's elastic energies in every method.", "known_errors": "This kind of calculation missed its check against measurements. Only 4 of 11 HSE06 level depths were within a factor of 1.5 (median error 61%), and those of partials in CdTe, ZnSe and GaN, which charge each other in these cells, were 680–850% too deep. r²SCAN matched 9 of 11 imaged forms, no better than guessing, missing AlN's edge and GaN's mixed core. Two spacings in CdTe were 1% and 11% too wide. Energies and bond lengths are unchecked. For the lowest forms of 12 partials and Lomer dislocations, a cell with 1.8 times the atoms changed the core's energy by 0.005 eV/Å (2%) on average, and the array's HSE06 gap by 0.05 eV (5%). Split and metallic cores can change several times as much. In 19 random cases, twice as many leaps from another seed found a lower form twice, by up to 0.015 eV/Å (4%), and once missed the first search's, by 0.07 eV/Å (12%). In 58 tests of r²SCAN, PBEsol and RPBE on small cells, these settings gave forces within 0.5% of those at 600 eV with the default cores.", "excess_energy_eV_per_ang": {"r²SCAN": 3.94, "HSE06": 4.02, "dielectric-dependent r²SCAN hybrid": 4.132}, "agreement": "They span 0.192 eV/Å, or 5% of their mean size.", "in_r²SCAN": {"core_energy_eV_per_ang": 3.023, "elastic_energy_eV_per_ang": 0.916, "prefactor_K_eV_per_ang": 1.311, "excess_volume_ang3_per_ang": 1.8, "crystal": {"lattice_ang": {"a": 3.184, "c": 5.184}, "stiffness_GPa": {"C11": 364, "C12": 133, "C13": 95, "C33": 401, "C44": 98}}}, "forms": {"energy_over_r²SCAN's_lowest_form_eV_per_ang": {"a bonding that the learned potential proposed": {"r²SCAN": 0.0, "HSE06": 0.0, "dielectric-dependent r²SCAN hybrid": 0.0}, "double 6 ring, with bonds between like atoms (rings as seen along the line)": {"r²SCAN": 0.021, "HSE06": 0.022, "dielectric-dependent r²SCAN hybrid": 0.023}, "another bonding, which relaxed from the start 'single 6 ring' (rings as seen along the line)": {"r²SCAN": 0.34, "HSE06": 0.359, "dielectric-dependent r²SCAN hybrid": 0.356}}, "agreement": "No method puts another form more than 0.005 eV/Å below r²SCAN's lowest.", "starts_that_gave_no_form_of_their_own": {"double 6 ring, with its middle columns unbonded": "It became like the form: double 6 ring, with bonds between like atoms (rings as seen along the line)."}}, "Kohn_Sham_levels": {"about": "In eV above the perfect crystal's valence edge, as the potential at the atoms farthest from the cores places it, and at the mesh's k-points. They include the shifts from the array's strain. Where has_gap is false, bands overlap or are partly filled. bands has up to four filled and four empty ones that reach into the gap (in a magnetic cell each is one spin's), each as its lowest and highest level, its filling, and at its end nearest mid-gap its shares within 2.3 bonds of each core (where an even spread gives 0.07).", "r²SCAN": {"crystal's_gap": 2.37, "highest_filled_level": 1.12, "lowest_empty_level": 2.0, "has_gap": true}, "HSE06": {"crystal's_gap": 3.21, "highest_filled_level": 1.07, "lowest_empty_level": 2.79, "has_gap": true, "bands": [[0.14, 0.61, 1.0, 0.48, 0.43], [0.15, 0.61, 1.0, 0.43, 0.48], [0.73, 1.07, 1.0, 0.37, 0.54], [0.73, 1.07, 1.0, 0.54, 0.37], [2.79, 4.12, 0.0, 0.19, 0.19]]}, "dielectric-dependent r²SCAN hybrid": {"crystal's_gap": 3.7, "highest_filled_level": 1.09, "lowest_empty_level": 3.27, "has_gap": true}}, "structure_in_r²SCAN": {"about": "z is along the line, and y normal to {1-100}. The atoms nearest to a core are given as element, x, y and z in Å from its middle, and Löwdin charge in e (less the cell's mean). Atoms count as bonded within 1.2 times the crystal's bond, and like ones that share no unlike neighbour within 1.22 times their covalent radii's sum and 1.4 bonds (1.5 if both lack a neighbour).", "cell_ang": [[17.54, -19.34, 2.59], [20.76, 19.34, -2.59], [0.0, 0.0, 5.18]], "one of the two cores": {"period_ang": 5.18, "in_5.18_ang_of_line": {"rings_of_3_4_5_or_7_atoms": {}, "atoms_without_their_four_usual_neighbours": {"Ga bonded to 3 N": 3, "N bonded to 3 Ga": 3}}, "shortest_and_longest_bonds_ang": {"Ga–N": [1.79, 2.13]}, "least_and_greatest_bond_angle_deg": [80, 128], "least_and_greatest_Voronoi_volume_percent_over_the_crystal's": [-2.9, 11.3], "atoms": ["Ga 1.59 -0.92 2.04 0.82", "Ga -0.02 1.85 3.78 0.82", "N 1.53 1.08 2.55 -0.77", "Ga -1.62 -0.94 0.32 0.82", "N 0.14 -1.88 0.82 -0.77", "N -1.72 0.80 4.27 -0.78", "N 1.78 -1.07 3.90 -0.85", "N 0.00 2.09 0.46 -0.85", "N -1.84 -1.03 2.17 -0.85", "Ga 1.64 1.45 0.74 0.79", "Ga 0.40 -2.17 4.19 0.79", "Ga -2.09 0.72 2.46 0.79", "Ga 3.19 1.83 3.12 0.84", "N 3.23 -1.80 1.45 -0.82", "Ga -0.04 -3.70 1.39 0.84"]}}, "run_times": ["r²SCAN relaxations of a clean dipole's atoms and cell, in the DFT code, 6 runs (336 atoms): 514 to 709 s each on 16 vCPUs (AMD EPYC).", "r²SCAN single point of a clean dipole, with a search for lower electronic states, in the DFT code (336 atoms): 26 s on one H200.", "HSE06 single point of a clean dipole, with a search for lower electronic states, in the DFT code (336 atoms): 42 s on one H200.", "dielectric-dependent r²SCAN hybrid single point of a clean dipole, with a search for lower electronic states, in the DFT code (336 atoms): 57 s on one H200.", "a search for other forms of the cores, with the learned potential PET-MAD, 3 runs (336 atoms): 381 to 547 s each on 16 vCPUs (AMD EPYC, Intel Xeon).", "r²SCAN single point of the perfect supercell, with a search for lower electronic states, in the DFT code (336 atoms): 19 s on one H200.", "HSE06 single point of the perfect supercell, with a search for lower electronic states, in the DFT code (336 atoms): 33 s on one H200.", "dielectric-dependent r²SCAN hybrid single point of the perfect supercell, with a search for lower electronic states, in the DFT code (336 atoms): 45 s on one H200."]}